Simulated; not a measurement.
{"property": "energy of slip along a plane", "host": "Hf", "host_structure": "hcp", "slip": "slip by 1/3[-1 2 -1 0] on (1 0 -1 0)", "condition": "+3% of normal strain", "series": ["The slip by 1/3[-1 2 -1 0] on (1 0 -1 0) in hcp Hf, by normal strain"], "definition": "It's the generalised stacking-fault energy: the excess over the perfect crystal, for each unit of area, as the crystal above a plane slips on that below. Its highest value is the unstable fault energy, and isn't a dislocation's Peierls barrier. On the straight path the atoms and the cell relax only along the normal. Its second half mirrors its first. No atom relaxes along the vector, and the plane keeps its smallest cell, so a lower route may exist. The strain lies along the normal, with the plane's lattice held. Every functional's energy is at r²SCAN's constant normal stress, and counts the work done against that, which is most of the strain's effect, so their agreement on it says little.", "method": "r²SCAN, with plane waves and PAW, in a leaning periodic cell of 16 atoms with no vacuum, and one slip plane in its 23 Å. The learned potential PET-MAD mapped 121 shifts, up to 1.1 Å to either side of the straight path, in the unstrained neutral crystal. It found no route over 4% lower, and r²SCAN's top fell by under 2% when it was shaken and freed sideways. The plane waves faded out smoothly about a cutoff of 330 eV, with Gaussian smearing of 0.2 eV, and energies are taken to zero width. It was relaxed on 14×9×2 k-points, and its energy is on 27×17×4. The DFT code's search for lower electronic states ran on each final structure, and included magnetic ones. PBEsol, RPBE and LDA repeated the highest points as single points on r²SCAN's structures, at 300, 300 and 300 eV. The structures were scaled by 0.989 for PBEsol, 1.012 for RPBE and 0.977 for LDA, which brings the pure host to that functional's own volume. There is no spin–orbit coupling, and no vibration or temperature. Neighbours are listed out to 3.81 Å, or to 1.22 times the nearest one's distance if that is more.", "known_errors": "The energy of slip hasn't been checked against measurements. Cells half as long again moved six curves' tops by 0.3% on average. A search on a wider grid, with about four times the points, found no lower unbroken path for any of 20 curves drawn at random. The effect of strain or of carriers hasn't been checked against measurements.", "geometry_r2SCAN": {"vector_in_the_printed_cells_ang": [-3.198, 0.0, 0.0], "its_length_ang": 3.198, "gap_between_the_atomic_planes_ang": 1.86}, "straight_path": {"highest_energy_mJ_per_m2": {"r2SCAN": 297, "PBEsol": 253, "RPBE": 261, "LDA": 234}, "agreement": "The methods agree on the sign. They span 63, or 24% of their mean size.", "its_share_of_the_vector": 0.36, "steepest_slope_r2SCAN_GPa": 3.89, "curve_r2SCAN": {"share_of_the_vector": [0.083, 0.167, 0.25, 0.333, 0.36, 0.417, 0.5], "energy_mJ_per_m2": [54.8, 154, 230, 292, 297, 279, 246], "restoring_stress_GPa": [3.39, 3.27, 2.8, 0.86, -0.11, -1.52, 0.0], "expansion_along_the_normal_ang": [0.02, 0.08, 0.14, 0.19, 0.2, 0.24, 0.27], "shortest_distance_across_the_plane_ang": ["Hf–Hf 3.16", "Hf–Hf 3.13", "Hf–Hf 3.11", "Hf–Hf 3.08", "Hf–Hf 3.07", "Hf–Hf 3.04", "Hf–Hf 3.02"]}, "at_the_highest_point_r2SCAN": {"on_the_coarser_mesh_mJ_per_m2": 293, "nearest_inequivalent_atoms": [{"element": "Hf", "height_ang": -4.9, "neighbours_ang": "2 Hf at 3.110, 4 Hf at 3.165, 2 Hf at 3.199, 2 Hf at 3.217, 2 Hf at 3.251"}, {"element": "Hf", "height_ang": -3.86, "neighbours_ang": "2 Hf at 3.068, 4 Hf at 3.165, 2 Hf at 3.199, 2 Hf at 3.280, 2 Hf at 3.337"}, {"element": "Hf", "height_ang": -2.11, "neighbours_ang": "3 Hf at 3.069, 2 Hf at 3.199, 6 Hf at 3.215"}, {"element": "Hf", "height_ang": -0.93, "neighbours_ang": "1 Hf at 3.070, 2 Hf at 3.199, 4 Hf at 3.214, 4 Hf at 3.337, 2 Hf at 3.741"}], "cell_ang": [[3.199, 0.0, 0.0], [0.0, 5.047, 0.0], [-1.151, 0.0, 23.03]], "atoms_ang": ["Hf 0.000 3.785 0.828", "Hf 1.599 1.262 1.830", "Hf 1.599 3.785 3.681", "Hf 0.000 1.262 4.694", "Hf 0.000 3.785 6.511", "Hf 1.599 1.262 7.557", "Hf 1.599 3.785 9.302", "Hf 0.000 1.262 10.486", "Hf 2.047 3.785 12.339", "Hf 0.448 1.262 13.523", "Hf 0.448 3.785 15.268", "Hf 2.047 1.262 16.314", "Hf 2.047 3.785 18.131", "Hf 0.448 1.262 19.144", "Hf 0.448 3.785 20.995", "Hf 2.047 1.262 21.997"]}}, "perfect_crystal_r2SCAN": {"space_group": "P6_3/mmc (194)", "unstrained_cell_to_which_the_indices_refer": {"a_ang": 3.198, "b_ang": 3.198, "c_ang": 5.047, "alpha": 90.0, "beta": 90.0, "gamma": 120.0}, "bulk_modulus_at_fixed_shape_and_sites_GPa": 110, "stress_xx_yy_zz_GPa_tension_positive": [2.1, 1.9, 5.2], "atoms": [{"element": "Hf", "neighbours_ang": "2 Hf at 3.135, 4 Hf at 3.148, 2 Hf at 3.199, 4 Hf at 3.271"}]}, "run_times": ["r²SCAN relaxation of the perfect crystal, in the DFT code (2 atoms): 20 s on 8 vCPUs (AMD EPYC).", "a search of paths of slip on the learned potential PET-MAD (10 atoms): 21 s on 16 vCPUs (AMD EPYC).", "r²SCAN single points of the perfect crystal, in the DFT code (16 atoms): 472 s on 8 vCPUs (Intel Xeon).", "r²SCAN relaxations and single points along a slip, in the DFT code, 2 runs (16 atoms): 424 to 3,180 s each on 16 vCPUs (AMD EPYC 9755, Intel Xeon).", "r²SCAN relaxations and single points along a slip, in the DFT code, in which at least one calculation stopped for want of memory (16 atoms): 869 s on 16 vCPUs (Intel Xeon 6975P-C).", "PBEsol search for the perfect crystal's volume, in the DFT code (2 atoms): 12 s on 8 vCPUs (Intel Xeon).", "PBEsol single points on r²SCAN's structures, in the DFT code (16 atoms): 258 s on 16 vCPUs (AMD EPYC 9755).", "RPBE search for the perfect crystal's volume, in the DFT code (2 atoms): 15 s on 8 vCPUs (Intel Xeon).", "RPBE single points on r²SCAN's structures, in the DFT code (16 atoms): 182 s on 16 vCPUs (Intel Xeon).", "LDA search for the perfect crystal's volume, in the DFT code (2 atoms): 11 s on 8 vCPUs (Intel Xeon).", "LDA single points on r²SCAN's structures, in the DFT code (16 atoms): 237 s on 16 vCPUs (Intel Xeon)."]}